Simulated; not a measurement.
{"property": "how strain changes a point defect's energies", "host": "crystalline InGaZnO4 with Ga and Zn ordered", "formula": "InGaZnO4", "defect": "an interstitial H paired with an interstitial O", "symbol": "H_i–O_i", "method": "Plane-wave PAW DFT, in a supercell of 168 sites with one k-point away from Γ, Gaussian smearing of 0.01 eV and no symmetry, at 0 K and without vibrations, dispersion or spin–orbit coupling. Each charge starts from its own lowest site, structure and spin, which a search of many sites, rebonded shapes and random moves had found in r²SCAN and HSE06, without strain and with an older build. HSE06 relaxed the atoms to 0.005 eV/Å without strain, and to 0.01 at each strain of the series. DD-r²SCAN and r²SCAN each moved the atoms again, without strain. Each method has its own lattice and elastic constants, and its cutoff's middle is 510 eV in HSE06, 570 eV in DD-r²SCAN and 570 eV in r²SCAN. DD-r²SCAN is a dielectric-dependent global hybrid on r²SCAN, whose 24.7% of exact exchange is the inverse of r²SCAN's optical permittivity. Each relaxed cell was searched for lower electronic states, with an open shell's net spin held. A strained one starts from the unstrained structure and magnetic order, so another form may come lower under strain. Dipoles come from the stress less the perfect supercell's, averaged over the defect's own symmetry. Charged formation energies have Kumagai and Oba's correction, with r²SCAN's static permittivity and its slope in the strain. Their dipoles take the band edge's own slope, in place of the program's estimated offset.", "known_error": "Against measurements, and as a share of their mean size, HSE06 missed the volumes of 12 dopants in Si, Ge, GaAs and diamond by 20% on average, the pressure shifts of 16 levels in Si, Ge, GaAs and InP by 19%, and the traceless dipoles of 6 defects in Si and diamond by 26%, with every clear sign right. Most of those levels' shifts are largely the band's own. No other host was checked, and so no oxide or nitride.", "definitions": "Strain and stress are positive in tension. The conventional cell's a lies along x and its b in the plane of x and y, and tensors are listed as xx, yy, zz, yz, xz and xy. The elastic dipole is minus the formation energy's slope in the strain, with the atoms' chemical potentials fixed. The relaxation volume is that energy's slope in the pressure, where 1 Å³ is 6.24 meV/GPa. It's the crystal's change of volume at a fixed number of sites. An atom's listed neighbours are only its nearest, and may leave out bonds that are over about a tenth longer. A charged defect's values depend on where its electrons go, and have the Fermi level tied to the valence band's top unless they name the conduction band. Where a strain splits either edge, dipoles and slopes take its mean, while the series takes the highest valence state and the lowest conduction one. Under biaxial strain the crystal is a film on the named plane with a free face, and under uniaxial stress a bar along the named direction with free sides, both by linear elasticity. The values hold only for the printed form and its copies under the host's symmetry. Any form on an unlike site or along an unlike bond wasn't strained, though it can lie close in energy and have slopes of the other sign.", "notes": ["At the charge +2: In the search this pair lay above its separated parts at every Fermi level, so it isn't bound, and would last only while they can't move.", "All the methods share a supercell and k-point that needn't have the host's symmetry. Where an unpaired electron has nearly equal orbitals to choose from, that can pick one or turn the dipole.", "At a biaxial strain of +2% in HSE06, the charge +2 may have changed its form, as an atom moved 0.48 Å.", "At a biaxial strain of -2% in HSE06, the charge -1 may have changed its form, as an atom moved 0.69 Å and its energy is 20 meV lower than the stresses account for."], "host_crystal": {"space_group": "P2/m", "a_b_c_Å": {"HSE06": [5.751, 3.292, 8.862], "DD-r²SCAN": [5.718, 3.272, 8.774], "r²SCAN": [5.758, 3.296, 8.828]}, "β_in_HSE06_degrees": 103.1, "volume_per_atom_Å3": {"HSE06": 11.67, "DD-r²SCAN": 11.42, "r²SCAN": 11.65}, "bulk_modulus_GPa": {"HSE06": 171, "DD-r²SCAN": 189, "r²SCAN": 176}, "elastic_constants_in_HSE06_GPa": {"C11": 278, "C12": 146, "C13": 133, "C15": 8, "C22": 283, "C23": 132, "C25": -10, "C33": 206, "C35": 2, "C44": 73, "C46": -11, "C55": 71, "C66": 66}, "band_gap_eV": {"HSE06": 3.03, "DD-r²SCAN": 4.2, "r²SCAN": 1.79}, "gap_under_pressure_meV_per_GPa": {"HSE06": 23.1, "DD-r²SCAN": 23.0, "r²SCAN": 19.7}, "dipole_to_add_per_unit_charge_for_the_conduction_band_in_HSE06_eV": [6.1, 8.3, 1.0, 0.0, 0.0, 0.0]}, "states": [{"charge": 2, "net_spin_μB": 1, "structure_in_HSE06": {"point_group_within_0.04_Å": "1", "in_words": "One H lies between the sites, with 1 O at 0.97 Å. One O has 1 O at 1.30 Å and 1 Ga at 2.06 Å, and lies 0.61 Å from a site of O, which in the perfect crystal has 4 neighbours at a mean 2.15 Å. One O has 1 O at 1.30 Å, and lies 0.73 Å from a site of O, which in the perfect crystal has 4 neighbours at a mean 2.15 Å. The host's other largest moves are In by 0.80 Å, Ga by 0.40 Å, In by 0.32 Å and O by 0.31 Å. The largest moments, in μB, are 0.46 on O and 0.42 on O.", "nearest_atoms_Å": ["O 0.81 -0.85 0.21", "O -0.39 -0.81 -0.29", "H -0.42 1.66 0.08", "O 0.23 2.37 -0.02", "Ga 0.37 -0.92 2.21", "In -0.75 -2.73 -1.51", "In -0.84 0.67 -2.03", "O -1.76 -1.11 -2.57"]}, "Bader_charges_and_volumes_in_HSE06": "H +0.58 e and 1.7 Å³; O -0.40 e and 10.4 Å³; O -0.41 e and 10.0 Å³; the perfect host's Ga +1.99 e and 8.0 Å³; the perfect host's In +1.98 e and 11.6 Å³; the perfect host's O -1.33 e and 13.1 Å³; the perfect host's Zn +1.35 e and 9.8 Å³", "elastic_dipole_eV": {"HSE06": [16.5, 11.0, 34.9, 2.9, 6.8, 0.8], "DD-r²SCAN": [17.2, 11.3, 36.1, 2.7, 6.7, 0.6], "r²SCAN": [16.9, 11.4, 34.8, 2.7, 5.8, 0.9]}, "relaxation_volume_Å3": {"HSE06": 23.2, "DD-r²SCAN": 21.2, "r²SCAN": 21.8}, "relaxation_volume_with_the_Fermi_level_at_the_conduction_band_Å3": {"HSE06": 30.6, "DD-r²SCAN": 28.6, "r²SCAN": 28.1}, "slopes_of_the_formation_energy": {"meV_per_%_of_biaxial_strain": {"(0 0 1)": {"HSE06": 170, "DD-r²SCAN": 153, "r²SCAN": 142}}, "meV_per_%_of_strain_under_uniaxial_stress": {"[1 0 0]": {"HSE06": 34, "DD-r²SCAN": 22, "r²SCAN": 21}}}}, {"charge": 1, "net_spin_μB": 0, "structure_in_HSE06": {"point_group_within_0.1_Å": "1", "in_words": "One H lies between the sites, with 1 O at 0.98 Å. One O has 1 O at 1.42 Å, 1 Ga at 1.91 Å and 1 In at 2.18 Å, and lies 0.76 Å from a site of O, which in the perfect crystal has 4 neighbours at a mean 2.15 Å. One O has 1 O at 1.42 Å and 2 In at 2.15 to 2.16 Å, and lies 0.68 Å from a site of O, which in the perfect crystal has 4 neighbours at a mean 2.15 Å. The host's other largest moves are Ga by 0.39 Å, In by 0.39 Å and O by 0.30 Å.", "nearest_atoms_Å": ["O 0.97 -0.49 -0.01", "O -0.32 -0.38 -0.58", "H -0.65 0.87 0.58", "O -0.54 1.09 1.53", "Ga 0.52 -0.60 1.84", "In -0.70 1.25 -1.93", "In -0.69 -2.17 -1.72", "In 2.38 -0.47 -1.67", "O 2.38 -0.50 2.06"]}, "Bader_charges_and_volumes_in_HSE06": "H +0.63 e and 1.2 Å³; O -0.72 e and 10.8 Å³; O -0.72 e and 9.9 Å³", "elastic_dipole_eV": {"HSE06": [16.4, 9.5, 20.7, -1.2, 3.4, -0.6], "DD-r²SCAN": [17.1, 10.0, 22.0, -1.2, 3.5, -0.7], "r²SCAN": [16.6, 9.8, 21.6, -1.2, 3.1, -0.6]}, "relaxation_volume_Å3": {"HSE06": 15.9, "DD-r²SCAN": 15.0, "r²SCAN": 15.6}, "relaxation_volume_with_the_Fermi_level_at_the_conduction_band_Å3": {"HSE06": 19.6, "DD-r²SCAN": 18.7, "r²SCAN": 18.8}, "slopes_of_the_formation_energy": {"meV_per_%_of_biaxial_strain": {"(0 0 1)": {"HSE06": 4, "DD-r²SCAN": -3, "r²SCAN": -1}}, "meV_per_%_of_strain_under_uniaxial_stress": {"[1 0 0]": {"HSE06": -38, "DD-r²SCAN": -43, "r²SCAN": -40}}}}, {"charge": -1, "net_spin_μB": 0, "structure_in_HSE06": {"point_group_within_0.1_Å": "m", "in_words": "One H lies between the sites, with 1 O at 0.95 Å. One O lies between the sites, with 1 H at 0.95 Å, 1 Ga at 1.91 Å and 2 Zn at 1.93 to 1.94 Å. The host's other largest moves are O by 0.48 Å, O by 0.39 Å, O by 0.35 Å and O by 0.32 Å.", "nearest_atoms_Å": ["O -0.01 0.00 -0.48", "H 0.01 0.00 0.48", "Ga -1.89 0.00 -0.85", "Zn 0.91 -1.66 -0.82", "Zn 0.91 1.67 -0.82", "O -1.26 -1.88 -1.16", "O -1.26 1.88 -1.15", "O 2.25 -0.01 -1.30", "O 3.82 0.01 -3.43"]}, "Bader_charges_and_volumes_in_HSE06": "H +0.58 e and 1.4 Å³; O -1.25 e and 9.7 Å³", "elastic_dipole_eV": {"HSE06": [17.5, 20.1, 10.1, 0.0, 0.8, 0.0], "DD-r²SCAN": [18.2, 21.0, 9.9, 0.0, 0.9, 0.0], "r²SCAN": [16.7, 19.2, 8.8, 0.0, 1.1, 0.0]}, "relaxation_volume_Å3": {"HSE06": 13.3, "DD-r²SCAN": 12.6, "r²SCAN": 12.4}, "relaxation_volume_with_the_Fermi_level_at_the_conduction_band_Å3": {"HSE06": 9.6, "DD-r²SCAN": 8.9, "r²SCAN": 9.3}, "slopes_of_the_formation_energy": {"meV_per_%_of_biaxial_strain": {"(0 0 1)": {"HSE06": -247, "DD-r²SCAN": -272, "r²SCAN": -252}}, "meV_per_%_of_strain_under_uniaxial_stress": {"[1 0 0]": {"HSE06": -66, "DD-r²SCAN": -68, "r²SCAN": -64}}}}], "levels": [{"transition": "(+2/+1)", "notes": ["In r²SCAN it lies outside the gap."], "above_the_valence_band_eV": {"HSE06": 0.53, "DD-r²SCAN": 0.94, "r²SCAN": -0.46}, "growth_of_its_distance_from_the_valence_band_meV_per_GPa": {"HSE06": -45, "DD-r²SCAN": -39, "r²SCAN": -38}, "growth_of_its_distance_from_the_conduction_band_meV_per_GPa": {"HSE06": 68, "DD-r²SCAN": 62, "r²SCAN": 58}}, {"transition": "(+1/-1)", "above_the_valence_band_eV": {"DD-r²SCAN": 2.47, "r²SCAN": 0.95}, "growth_of_its_distance_from_the_valence_band_meV_per_GPa": {"HSE06": -8, "DD-r²SCAN": -8, "r²SCAN": -10}, "growth_of_its_distance_from_the_conduction_band_meV_per_GPa": {"HSE06": 31, "DD-r²SCAN": 31, "r²SCAN": 30}}], "agreement_of_the_methods": "Each of the defect's volumes and slopes has 3 methods. Of the 15 that aren't close to zero, they agree on every sign, and their range is a median 9% of the largest size. They agree on the order of the charges' volumes.", "series_in_HSE06": {"hydrostatic_pressure": {"volume_change_%": [-1.5, 0.0, 1.5], "pressure_GPa": [2.68, 0.0, -2.45], "band_gap_eV": [3.092, 3.032, 2.974], "charge_+2": {"change_in_formation_energy_meV": [374, 0, -371], "the_same_at_the_conduction_band_meV": [494, 0, -488], "mean_distance_from_H_to_its_1_nearest_O_Å": [0.972, 0.97, 0.968], "mean_distance_from_O_to_its_1_nearest_O_Å": [1.295, 1.296, 1.297]}, "charge_+1": {"change_in_formation_energy_meV": [258, 0, -250], "the_same_at_the_conduction_band_meV": [318, 0, -308], "mean_distance_from_H_to_its_1_nearest_O_Å": [0.986, 0.984, 0.982], "mean_distance_from_O_to_its_1_nearest_O_Å": [1.417, 1.42, 1.422]}, "charge_-1": {"change_in_formation_energy_meV": [211, 0, -213], "mean_distance_from_H_to_its_1_nearest_O_Å": [0.952, 0.953, 0.954], "mean_distance_from_O_to_its_1_nearest_H_Å": [0.952, 0.953, 0.954]}, "(+2/+1)_above_the_valence_band_eV": [0.416, 0.533, 0.654], "(+1/-1)_above_the_valence_band_eV": [1.997, 2.038]}, "biaxial_strain_on_(0 0 1)": {"strain_%": [-2.0, -1.0, 0.0, 1.0, 2.0], "stress_GPa": [-5.47, -2.64, 0.0, 2.47, 4.77], "volume_change_per_unit_strain": 0.71, "band_gap_eV": [3.303, 3.166, 3.032, 2.904, 2.783], "rise_of_the_valence_top_beyond_its_mean_slope_meV": [0, 0, 0, -1, -5], "charge_+2": {"change_in_formation_energy_meV": [-371, -184, 0, 170, 309], "the_same_at_the_conduction_band_meV": [170, 83, 0, -87, -190], "mean_distance_from_H_to_its_1_nearest_O_Å": [0.969, 0.969, 0.97, 0.973, 0.976], "mean_distance_from_O_to_its_1_nearest_O_Å": [1.297, 1.296, 1.296, 1.295, 1.294]}, "charge_+1": {"change_in_formation_energy_meV": [11, 1, 0, 8, 22], "the_same_at_the_conduction_band_meV": [281, 135, 0, -121, -227], "mean_distance_from_H_to_its_1_nearest_O_Å": [0.992, 0.987, 0.984, 0.981, 0.978], "mean_distance_from_O_to_its_1_nearest_O_Å": [1.421, 1.421, 1.42, 1.419, 1.418]}, "charge_-1": {"change_in_formation_energy_meV": [440, 249, 0, -248, -493], "mean_distance_from_H_to_its_1_nearest_O_Å": [0.984, 0.951, 0.953, 0.954, 0.955], "mean_distance_from_O_to_its_1_nearest_H_Å": [0.984, 0.951, 0.953, 0.954, 0.955]}, "(+2/+1)_above_the_valence_band_eV": [0.914, 0.718, 0.533, 0.37, 0.246]}, "uniaxial_stress_along_[1 0 0]": {"strain_%": [-1.0, 0.0, 1.0], "stress_GPa": [-1.73, 0.0, 1.7], "volume_change_per_unit_strain": 0.24, "band_gap_eV": [3.063, 3.032, 3.002], "charge_+2": {"change_in_formation_energy_meV": [-38, 0, 31], "the_same_at_the_conduction_band_meV": [23, 0, -30], "mean_distance_from_H_to_its_1_nearest_O_Å": [0.969, 0.97, 0.972], "mean_distance_from_O_to_its_1_nearest_O_Å": [1.296, 1.296, 1.295]}, "charge_+1": {"change_in_formation_energy_meV": [39, 0, -38], "the_same_at_the_conduction_band_meV": [70, 0, -69], "mean_distance_from_H_to_its_1_nearest_O_Å": [0.984, 0.984, 0.983], "mean_distance_from_O_to_its_1_nearest_O_Å": [1.42, 1.42, 1.419]}, "charge_-1": {"change_in_formation_energy_meV": [68, 0, -67], "mean_distance_from_H_to_its_1_nearest_O_Å": [0.952, 0.953, 0.953], "mean_distance_from_O_to_its_1_nearest_H_Å": [0.952, 0.953, 0.953]}, "(+2/+1)_above_the_valence_band_eV": [0.61, 0.533, 0.464]}}, "run_times": ["HSE06 relaxation and search for lower states of the perfect supercell, in the DFT code (168 atoms): 39 s on one H100.", "HSE06 relaxation and search for lower states, in the DFT code, 4 runs (170 atoms): 34 to 51 s each on one H200.", "HSE06 relaxations and searches for lower states under strain of the perfect supercell, in the DFT code, 3 runs (168 atoms): 62 to 110 s each on one H200.", "HSE06 relaxations and searches for lower states under strain, in the DFT code, 3 runs (170 atoms): 238 to 280 s each on one H200.", "DD-r²SCAN relaxation and search for lower states of the perfect supercell, in the DFT code (168 atoms): 48 s on one H200.", "DD-r²SCAN relaxation and search for lower states, in the DFT code, 3 runs (170 atoms): 43 to 66 s each on one H200.", "r²SCAN relaxation and search for lower states of the perfect supercell, in the DFT code (168 atoms): 88 s on 16 vCPUs (AMD EPYC).", "r²SCAN relaxation and search for lower states, in the DFT code, 3 runs (170 atoms): 92 to 233 s each on 16 vCPUs (AMD EPYC)."]}